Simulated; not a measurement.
{"formula": "Fr2AgCuF6", "space_group": "I4/mmm", "property": "effective masses", "method": {"name": "r²SCAN without spin–orbit coupling or phonons, as the bare bands' conductivity masses, averaged over each edge's carriers at 300 K", "program": "The DFT code and BoltzTraP2 26.3.1", "known_error": "We have no test on magnets, whose masses depend strongly on the functional."}, "notes": ["A carrier's mass is the harmonic mean over directions.", "The distance to the next band is the least at one k-point, among the states within 0.1 eV of the edge.", "Spin–orbit coupling on its heavy atoms can change the masses markedly.", "The moments are held in their order, which a real crystal may have lost at 300 K. Another order, even of nearly the same energy, can halve or double a heavy mass.", "The remaining notes are on the crystal's structure and ground state.", "Nearly all the compounds of Fr from which the hull is built are copies of like elements' compounds, so a missing competing phase is likelier than usual.", "r²SCAN can choose the wrong magnetic order, or give one to a crystal that really has none."], "caution": "Some of these results are doubtful; see the notes after them.", "structure": {"cell": {"a": 6.299, "c": 8.596}, "sites": [["Fr", "4d", 0, 0.5, 0.25], ["Ag", "2a", 0, 0, 0], ["Cu", "2b", 0, 0, 0.5], ["F", "4e", 0, 0, 0.2715], ["F", "8h", 0.2832, 0.2832, 0]], "relaxed_in": "r²SCAN", "starting_structure": "a guess, made by putting other elements into another crystal's structure, with its cell estimated from like compounds, by learned potentials and a fit to DFT's volumes"}, "values": {"electron_mass_mₑ": 1.7, "electron_masses_by_direction_mₑ": {"in the ab plane": 11, "along c": 0.65}, "electron_density_of_states_mass_mₑ": 6.6, "effective_density_of_conduction_states_at_300_K_per_cm3": 4.3e+20, "distance_to_the_next_conduction_band_of_its_spin_eV": 0.14, "hole_mass_mₑ": 1.2, "hole_masses_by_direction_mₑ": {"in the ab plane": 1.5, "along c": 0.85}, "hole_density_of_states_mass_mₑ": 2.5, "effective_density_of_valence_states_at_300_K_per_cm3": 1e+20, "distance_to_the_next_valence_band_of_its_spin_eV": 0.14}, "ground_state": {"method": "r²SCAN", "program": "dft", "energy_above_hull_meV_per_atom": 0, "magnetic_order": "antiferromagnetic"}, "notes_on_the_results": {"notes": ["The gap of these bands, 0.82 eV, is well under HSE06's, 1.86, but HSE06 can overstate the gaps of such compounds, so either may be the nearer.", "The magnetic cell is twice as large as the crystal's primitive cell. That folds the bands, so the next band can be the same one, brought from another wavevector.", "The remaining notes are on the crystal's structure and ground state.", "Without a U, the gap in r²SCAN of a compound with moments on an open d shell can be several times too narrow."]}, "run_times": {"this_property": ["r²SCAN single point with band energies, 6 runs (20 atoms, 256 k-points, spin-polarised): from 49 s (bands at 24 k-points) to 2.4 min (bands at 256 k-points) on 16 vCPUs, summing to 7.9 min.", "BoltzTraP2, band interpolation and Boltzmann transport (20 atoms, 10 bands, 534 irreducible k-points): 10 s on 4 vCPUs (AMD EPYC).", "Together these used 2.1 vCPU-hours."]}}